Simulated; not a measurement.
{"material": "P3m1 CuScS₂(11-20) on F-43m SiC(110)", "family": "junctions of semiconductors and insulators", "design": {"substrate": "SiC", "film": "CuScS2", "fit": 1}, "method": "One abrupt interface between two stoichiometric slabs in vacuum, at 0 K, with the film strained to the substrate. Indices are on the axes of each space group's standard setting. Each crystal was relaxed beforehand in r²SCAN+rVV10 in VASP. The learned potential PET-MAD ranked its faces and endings, and with D3 chose the arrangement, and but for magnetic metals and some other magnets set the film's thinning and inner displacements and each slab's far face, which DFT holds as they are. r²SCAN+rVV10 in our DFT code (PAW, 480 eV, dipole correction) relaxed up to 6 Å on each side of the interface, and the same atoms of each slab alone, for up to three pairs of endings. The values are those of the pair with the highest work of separation less the cost of its two cuts, which is the potential's less what the bare slabs gain in DFT. Band edges are those of the unstrained bulk crystals in HSE06, plus any spin–orbit shift from r²SCAN in VASP, lined up by the atoms' potentials in each slab's middle, and followed to the interface along any field there.", "check_against_measurements": {"summary": "The valence offsets were compared with published measurements on 103 pairs, whatever face was measured, and the conduction offsets on 40, many of them derived from measured gaps. They were 0.91 and 0.93 eV off (root mean square). Half of the valence offsets were within 0.38 eV, but 19 missed by over 1 eV, and the worst by 3.9 eV. Sorted afterwards, those with a face that is said to be made neutral by a partly filled plane, or with a warning of a field, did no better than predicting no change, and those with a gap of over 6 eV were about 1.2 eV off. The work and the dipole are unchecked. About a fifth of the library was added after this comparison: most of its magnets, ordered alloys and semimetals, every crystal of over 24 atoms, and those with Pr, Nd or a noble gas.", "properties": {"valence offset": {"bar": "missed, with a mean error in a change of 0.92 eV, against a bar of 0.35 and 1.76 for predicting no change", "least_change_taken_as_resolved": "0.95 eV"}, "conduction offset": {"bar": "missed, with a mean error in a change of 0.70 eV, against a bar of 0.35 and 1.42 for predicting no change", "least_change_taken_as_resolved": "0.95 eV"}}}, "known_limit": "Our DFT code often warns that a k-mesh, which is shifted off Γ, lacks the crystal's symmetry. For 107 bulk crystals with that warning, the HSE06 gaps were within 0.1 eV of VASP's. Its effect on the slabs is untested.", "warnings": ["Nothing tests how far the two crystals would react in time, or whether this interface could be grown. Other faces, endings or oxygen contents can give very different values."], "caution": "Some of these results are doubtful; see the notes after them.", "substrate": {"formula": "SiC", "space_group": "F-43m", "lattice_lengths_A": [4.35, 4.35, 4.35], "face": "(110)", "cells_in_the_ending": 1, "outer_planes_before_relaxing": "SiC, SiC at 1.5 Å", "on_the_relaxed_bare_face": "each element's outermost atom lies at a depth of 0.0 Å for C and 0.2 Å for Si", "hse06_gap_eV": 2.22, "r2scan_rvv10_gap_without_spin_orbit_coupling_eV": 1.68, "spin_orbit_coupling_included": false, "bare_ionisation_energy_eV": 6.72, "bare_electron_affinity_eV": 4.49}, "film": {"formula": "CuScS2", "space_group": "P3m1", "lattice_lengths_A": [3.725, 3.725, 5.982], "face": "(11-20)", "cells_in_the_ending": 1, "outer_planes_before_relaxing": "CuScS₂, CuScS₂ at 1.9 Å", "on_the_relaxed_bare_face": "each element's outermost atom lies at a depth of 0.0 Å for S, 0.4 Å for Sc and 0.7 Å for Cu", "note": "The lattice lengths are the unstrained crystal's, and the bare levels the strained film's.", "hse06_gap_eV": 1.85, "r2scan_rvv10_gap_without_spin_orbit_coupling_eV": 1.05, "spin_orbit_coupling_included": true, "bare_ionisation_energy_eV": 5.65, "bare_electron_affinity_eV": 3.8}, "fit": "2 cells of CuScS₂(11-20) on 6 of SiC(110), with [0001] along [1-10], in 80.3 Å² and 240 atoms; the film is strained by +2.8% and +1.1% in the plane and −1.3% along its normal", "values": {"valence_offset_eV": 0.87, "conduction_offset_eV": 0.5, "work_of_separation_J_per_m2": 1.48, "shortest_distance_across_A": 2.01, "interface_dipole_eV": -0.2, "alignment": "staggered (type II), with the lower conduction edge in SiC and the higher valence edge in CuScS₂"}, "standard_errors": {}, "definitions": {"valence_offset_eV": "The film's valence edge less the substrate's.", "conduction_offset_eV": "The film's conduction edge less the substrate's.", "work_of_separation_J_per_m2": "The energy to part the interface into two relaxed slabs, with the film still strained.", "shortest_distance_across_A": "The shortest distance between an atom of the substrate and one of the film.", "interface_dipole_eV": "How far joining raises the film's levels against the substrate's, from where a common vacuum level puts them."}, "search": ["the learned potential PET-MAD, with D3's dispersion, relaxed 32 placings, and has a work of separation of 1.57 J/m² for this one", "SiC ends, before relaxing and in one cell of its face, in SiC, SiC at 1.5 Å", "CuScS₂ ends, before relaxing and in one cell of its face, in CuScS₂, CuScS₂ at 1.9 Å"], "other_endings": [], "bonding": "shortest distance across 2.01 Å (Cu–C, the film's atom first); contacts within 1.17 times their covalent radii and 0.7 Å of both atoms' shortest: Cu–C 2.5 per nm² at 2.01–2.03 Å, S–Si 5.0 per nm² at 2.14–2.31 Å, Sc–C 3.7 per nm² at 2.20–2.50 Å, Sc–Si 1.2 per nm² at 2.79 Å", "structure": {"cell_A": [[6.152, 0.0, 0.0], [0.0, 13.051, 0.0], [0.0, 0.0, 53.76]], "symbols": "Si C Si C Si C Si C Si C Si C Si C Si C Si C Si C Si C Si C Si C Si C Si C Si C Si C Si C Si C Si C Si C Si C Si C Si C Si C Si C Si C Si C Si C Si C Si C Si C Si C Si C Si C Si C Si C Si C Si C Si C Si C Si C Si C Si C Si C Si C Si C Si C Si C Si C Si C Si C Si C Si C Si C Si C Si C Si C Si C Si C Si C Si C Si C Si C Si C Si C Si C Si C Si C Si C Si C Si C Cu Sc S S Cu Sc S S Cu Sc S S Cu Sc S S Cu Sc S S Cu Sc S S Cu Sc S S Cu Sc S S Cu Sc S S Cu Sc S S Cu Sc S S Cu Sc S S Cu Sc S S Cu Sc S S Cu Sc S S Cu Sc S S Cu Sc S S Cu Sc S S Cu Sc S S Cu Sc S S Cu Sc S S Cu Sc S S Cu Sc S S Cu Sc S S", "substrate_atoms": 144, "positions_from_the_learned_potential_A": [[1.53, 1.95, 7.61], [6.15, 1.13, 7.38], [6.15, 0.0, 8.85], [1.54, 3.29, 8.88], [1.54, 2.17, 10.45], [6.15, 1.08, 10.43], [6.15, 0.0, 11.97], [1.54, 3.27, 11.97], [1.54, 2.18, 13.51], [0.0, 1.09, 13.51], [0.0, 0.0, 15.04], [1.54, 3.26, 15.04], [1.54, 2.18, 16.58], [0.0, 1.09, 16.58], [0.0, 0.0, 18.12], [1.54, 3.26, 18.12], [1.54, 2.16, 19.66], [0.0, 1.08, 19.67], [0.0, 0.0, 21.22], [1.54, 3.25, 21.19], [1.55, 2.19, 22.8], [0.0, 1.12, 22.77], [6.15, 13.01, 24.24], [1.57, 3.4, 24.17], [1.53, 6.3, 7.61], [6.15, 5.48, 7.38], [6.15, 4.35, 8.85], [1.54, 7.64, 8.88], [1.54, 6.52, 10.45], [6.15, 5.43, 10.43], [6.15, 4.35, 11.97], [1.54, 7.62, 11.97], [1.54, 6.53, 13.51], [0.0, 5.44, 13.51], [0.0, 4.35, 15.04], [1.54, 7.61, 15.04], [1.54, 6.53, 16.58], [0.0, 5.44, 16.58], [0.0, 4.35, 18.12], [1.54, 7.61, 18.12], [1.54, 6.52, 19.64], [6.15, 5.44, 19.63], [6.15, 4.33, 21.14], [1.54, 7.63, 21.15], [1.54, 6.51, 22.64], [6.14, 5.5, 22.6], [0.08, 4.34, 24.0], [1.49, 7.49, 24.22], [1.53, 10.65, 7.61], [6.15, 9.83, 7.38], [6.15, 8.7, 8.85], [1.54, 11.99, 8.88], [1.54, 10.87, 10.45], [6.15, 9.79, 10.43], [6.15, 8.7, 11.97], [1.54, 11.97, 11.97], [1.54, 10.88, 13.51], [0.0, 9.79, 13.51], [0.0, 8.7, 15.04], [1.54, 11.96, 15.04], [1.54, 10.88, 16.58], [0.0, 9.79, 16.58], [0.0, 8.7, 18.12], [1.54, 11.96, 18.12], [1.54, 10.89, 19.67], [0.0, 9.8, 19.66], [6.15, 8.71, 21.18], [1.54, 11.96, 21.23], [1.51, 10.86, 22.78], [6.15, 9.76, 22.75], [6.15, 8.54, 24.17], [1.51, 11.97, 24.26], [4.61, 1.95, 7.61], [3.07, 1.13, 7.38], [3.08, 0.0, 8.85], [4.61, 3.29, 8.88], [4.61, 2.17, 10.45], [3.07, 1.08, 10.43], [3.08, 0.0, 11.97], [4.61, 3.27, 11.97], [4.61, 2.18, 13.51], [3.08, 1.09, 13.51], [3.08, 0.0, 15.04], [4.61, 3.26, 15.04], [4.61, 2.18, 16.58], [3.08, 1.09, 16.58], [3.08, 0.0, 18.12], [4.61, 3.26, 18.12], [4.61, 2.16, 19.66], [3.08, 1.07, 19.68], [3.08, 0.0, 21.25], [4.61, 3.24, 21.19], [4.63, 2.2, 22.79], [3.1, 1.1, 22.84], [3.08, 12.9, 24.28], [4.66, 3.4, 24.21], [4.61, 6.3, 7.61], [3.07, 5.48, 7.38], [3.08, 4.35, 8.85], [4.61, 7.64, 8.88], [4.61, 6.52, 10.45], [3.07, 5.43, 10.43], [3.08, 4.35, 11.97], [4.61, 7.62, 11.97], [4.61, 6.53, 13.51], [3.08, 5.44, 13.51], [3.08, 4.35, 15.04], [4.61, 7.61, 15.04], [4.61, 6.53, 16.58], [3.08, 5.44, 16.58], [3.08, 4.35, 18.12], [4.61, 7.61, 18.12], [4.61, 6.53, 19.65], [3.08, 5.44, 19.65], [3.08, 4.33, 21.17], [4.61, 7.63, 21.18], [4.6, 6.53, 22.72], [3.08, 5.47, 22.67], [3.1, 4.35, 24.17], [4.6, 7.59, 24.3], [4.61, 10.65, 7.61], [3.07, 9.83, 7.38], [3.08, 8.7, 8.85], [4.61, 11.99, 8.88], [4.61, 10.87, 10.45], [3.07, 9.79, 10.43], [3.08, 8.7, 11.97], [4.61, 11.97, 11.97], [4.61, 10.88, 13.51], [3.08, 9.79, 13.51], [3.08, 8.7, 15.04], [4.61, 11.96, 15.04], [4.61, 10.88, 16.58], [3.08, 9.79, 16.58], [3.08, 8.7, 18.12], [4.61, 11.96, 18.12], [4.62, 10.89, 19.66], [3.08, 9.81, 19.65], [3.07, 8.71, 21.16], [4.62, 11.95, 21.23], [4.62, 10.85, 22.78], [3.05, 9.78, 22.77], [3.04, 8.4, 24.01], [4.64, 11.93, 24.27], [1.43, 3.49, 45.76], [4.82, 0.78, 45.99], [3.47, 2.8, 46.38], [0.1, 5.26, 46.34], [1.09, 12.74, 44.51], [4.77, 4.04, 44.63], [3.38, 12.72, 44.39], [0.27, 1.93, 44.48], [1.17, 3.04, 42.61], [4.8, 0.81, 42.55], [3.44, 2.98, 42.62], [0.2, 5.16, 42.6], [1.13, 12.79, 40.78], [4.8, 4.09, 40.79], [3.41, 12.77, 40.78], [0.23, 1.9, 40.79], [1.13, 3.01, 38.95], [4.8, 0.82, 38.95], [3.41, 2.99, 38.95], [0.23, 5.16, 38.95], [1.13, 12.79, 37.11], [4.8, 4.09, 37.11], [3.41, 12.77, 37.11], [0.23, 1.9, 37.11], [1.13, 3.01, 35.27], [4.8, 0.82, 35.27], [3.41, 2.99, 35.27], [0.23, 5.16, 35.27], [1.13, 12.79, 33.43], [4.8, 4.09, 33.43], [3.41, 12.77, 33.43], [0.23, 1.9, 33.43], [1.13, 3.01, 31.59], [4.8, 0.82, 31.59], [3.41, 2.99, 31.59], [0.23, 5.16, 31.59], [1.19, 12.91, 29.83], [4.7, 4.26, 29.81], [3.43, 12.64, 29.87], [0.29, 1.98, 29.73], [1.6, 1.66, 27.71], [4.82, 0.82, 28.19], [3.46, 2.91, 28.11], [0.11, 5.5, 27.65], [1.36, 11.37, 26.14], [5.05, 3.64, 26.35], [3.02, 0.05, 26.52], [6.14, 1.32, 26.09], [1.43, 10.01, 45.76], [4.82, 7.31, 45.99], [3.47, 9.33, 46.38], [0.1, 11.78, 46.34], [1.09, 6.22, 44.51], [4.77, 10.56, 44.63], [3.38, 6.19, 44.39], [0.27, 8.45, 44.48], [1.17, 9.56, 42.61], [4.8, 7.34, 42.55], [3.44, 9.5, 42.62], [0.2, 11.69, 42.6], [1.13, 6.27, 40.78], [4.8, 10.61, 40.79], [3.41, 6.25, 40.78], [0.23, 8.42, 40.79], [1.13, 9.53, 38.95], [4.8, 7.35, 38.95], [3.41, 9.51, 38.95], [0.23, 11.69, 38.95], [1.13, 6.27, 37.11], [4.8, 10.61, 37.11], [3.41, 6.25, 37.11], [0.23, 8.42, 37.11], [1.13, 9.53, 35.27], [4.8, 7.35, 35.27], [3.41, 9.51, 35.27], [0.23, 11.69, 35.27], [1.13, 6.27, 33.43], [4.8, 10.61, 33.43], [3.41, 6.25, 33.43], [0.23, 8.42, 33.43], [1.13, 9.53, 31.59], [4.8, 7.35, 31.59], [3.41, 9.51, 31.59], [0.23, 11.69, 31.59], [1.17, 6.23, 29.66], [4.84, 10.43, 29.8], [3.44, 6.34, 29.6], [0.23, 8.39, 29.81], [1.31, 9.67, 28.35], [4.62, 7.26, 26.77], [3.41, 9.4, 27.72], [0.18, 11.7, 28.13], [1.01, 6.13, 25.64], [4.62, 11.09, 26.34], [3.17, 5.37, 26.09], [0.15, 9.23, 26.18]], "relaxed_positions_A": [[1.53, 1.95, 7.61], [6.15, 1.13, 7.38], [6.15, 0.0, 8.85], [1.54, 3.29, 8.88], [1.54, 2.17, 10.45], [6.15, 1.08, 10.43], [6.15, 0.0, 11.97], [1.54, 3.27, 11.97], [1.54, 2.18, 13.51], [0.0, 1.09, 13.51], [0.0, 0.0, 15.04], [1.54, 3.26, 15.04], [1.54, 2.18, 16.58], [0.0, 1.09, 16.58], [0.0, 0.0, 18.12], [1.54, 3.26, 18.12], [1.54, 2.16, 19.66], [-0.0, 1.07, 19.68], [-0.0, -0.01, 21.23], [1.54, 3.24, 21.2], [1.54, 2.18, 22.81], [0.0, 1.1, 22.78], [6.15, 12.98, 24.25], [1.56, 3.38, 24.2], [1.53, 6.3, 7.61], [6.15, 5.48, 7.38], [6.15, 4.35, 8.85], [1.54, 7.64, 8.88], [1.54, 6.52, 10.45], [6.15, 5.43, 10.43], [6.15, 4.35, 11.97], [1.54, 7.62, 11.97], [1.54, 6.53, 13.51], [0.0, 5.44, 13.51], [0.0, 4.35, 15.04], [1.54, 7.61, 15.04], [1.54, 6.53, 16.58], [0.0, 5.44, 16.58], [0.0, 4.35, 18.12], [1.54, 7.61, 18.12], [1.54, 6.52, 19.64], [6.15, 5.44, 19.65], [6.15, 4.32, 21.15], [1.54, 7.63, 21.15], [1.55, 6.51, 22.65], [6.14, 5.51, 22.63], [0.07, 4.29, 23.97], [1.49, 7.51, 24.22], [1.53, 10.65, 7.61], [6.15, 9.83, 7.38], [6.15, 8.7, 8.85], [1.54, 11.99, 8.88], [1.54, 10.87, 10.45], [6.15, 9.79, 10.43], [6.15, 8.7, 11.97], [1.54, 11.97, 11.97], [1.54, 10.88, 13.51], [0.0, 9.79, 13.51], [0.0, 8.7, 15.04], [1.54, 11.96, 15.04], [1.54, 10.88, 16.58], [0.0, 9.79, 16.58], [0.0, 8.7, 18.12], [1.54, 11.96, 18.12], [1.54, 10.89, 19.67], [-0.0, 9.8, 19.66], [6.15, 8.7, 21.18], [1.54, 11.95, 21.23], [1.51, 10.86, 22.78], [6.15, 9.76, 22.75], [6.13, 8.55, 24.18], [1.51, 11.95, 24.28], [4.61, 1.95, 7.61], [3.07, 1.13, 7.38], [3.08, 0.0, 8.85], [4.61, 3.29, 8.88], [4.61, 2.17, 10.45], [3.07, 1.08, 10.43], [3.08, 0.0, 11.97], [4.61, 3.27, 11.97], [4.61, 2.18, 13.51], [3.08, 1.09, 13.51], [3.08, 0.0, 15.04], [4.61, 3.26, 15.04], [4.61, 2.18, 16.58], [3.08, 1.09, 16.58], [3.08, 0.0, 18.12], [4.61, 3.26, 18.12], [4.61, 2.16, 19.66], [3.08, 1.07, 19.69], [3.08, -0.01, 21.25], [4.61, 3.24, 21.2], [4.63, 2.19, 22.8], [3.09, 1.1, 22.85], [3.08, 12.9, 24.31], [4.65, 3.4, 24.22], [4.61, 6.3, 7.61], [3.07, 5.48, 7.38], [3.08, 4.35, 8.85], [4.61, 7.64, 8.88], [4.61, 6.52, 10.45], [3.07, 5.43, 10.43], [3.08, 4.35, 11.97], [4.61, 7.62, 11.97], [4.61, 6.53, 13.51], [3.08, 5.44, 13.51], [3.08, 4.35, 15.04], [4.61, 7.61, 15.04], [4.61, 6.53, 16.58], [3.08, 5.44, 16.58], [3.08, 4.35, 18.12], [4.61, 7.61, 18.12], [4.61, 6.52, 19.65], [3.08, 5.43, 19.66], [3.08, 4.32, 21.18], [4.61, 7.63, 21.18], [4.59, 6.54, 22.73], [3.08, 5.46, 22.68], [3.09, 4.35, 24.18], [4.58, 7.6, 24.31], [4.61, 10.65, 7.61], [3.07, 9.83, 7.38], [3.08, 8.7, 8.85], [4.61, 11.99, 8.88], [4.61, 10.87, 10.45], [3.07, 9.79, 10.43], [3.08, 8.7, 11.97], [4.61, 11.97, 11.97], [4.61, 10.88, 13.51], [3.08, 9.79, 13.51], [3.08, 8.7, 15.04], [4.61, 11.96, 15.04], [4.61, 10.88, 16.58], [3.08, 9.79, 16.58], [3.08, 8.7, 18.12], [4.61, 11.96, 18.12], [4.62, 10.89, 19.66], [3.08, 9.8, 19.66], [3.07, 8.7, 21.16], [4.61, 11.95, 21.22], [4.62, 10.85, 22.78], [3.05, 9.78, 22.76], [3.03, 8.44, 24.03], [4.64, 11.93, 24.28], [1.43, 3.47, 45.79], [4.81, 0.76, 46.02], [3.46, 2.78, 46.41], [0.1, 5.24, 46.37], [1.09, 12.72, 44.54], [4.77, 4.02, 44.65], [3.37, 12.7, 44.42], [0.27, 1.91, 44.5], [1.17, 3.02, 42.63], [4.8, 0.79, 42.58], [3.44, 2.96, 42.65], [0.2, 5.15, 42.63], [1.13, 12.78, 40.81], [4.79, 4.07, 40.81], [3.41, 12.76, 40.81], [0.23, 1.88, 40.81], [1.13, 2.99, 38.97], [4.79, 0.8, 38.98], [3.41, 2.97, 38.97], [0.23, 5.14, 38.98], [1.13, 12.78, 37.14], [4.79, 4.07, 37.14], [3.41, 12.76, 37.14], [0.23, 1.88, 37.14], [1.13, 2.99, 35.3], [4.79, 0.8, 35.3], [3.41, 2.97, 35.3], [0.23, 5.14, 35.3], [1.13, 12.78, 33.46], [4.79, 4.07, 33.46], [3.41, 12.76, 33.46], [0.23, 1.88, 33.46], [1.13, 2.99, 31.62], [4.79, 0.8, 31.62], [3.41, 2.97, 31.62], [0.23, 5.14, 31.62], [1.17, 12.9, 29.85], [4.7, 4.21, 29.85], [3.41, 12.62, 29.91], [0.27, 1.97, 29.76], [1.55, 1.65, 27.72], [4.8, 0.78, 28.22], [3.43, 2.87, 28.16], [0.1, 5.47, 27.64], [1.49, 11.16, 26.13], [5.02, 3.56, 26.38], [3.01, 0.02, 26.56], [6.1, 1.27, 26.12], [1.43, 9.99, 45.79], [4.81, 7.29, 46.02], [3.46, 9.31, 46.41], [0.1, 11.76, 46.37], [1.09, 6.2, 44.54], [4.77, 10.54, 44.65], [3.37, 6.17, 44.42], [0.27, 8.43, 44.5], [1.17, 9.54, 42.63], [4.8, 7.32, 42.58], [3.44, 9.48, 42.65], [0.2, 11.67, 42.63], [1.13, 6.25, 40.81], [4.79, 10.59, 40.81], [3.41, 6.23, 40.81], [0.23, 8.41, 40.81], [1.13, 9.51, 38.97], [4.79, 7.33, 38.98], [3.41, 9.49, 38.97], [0.23, 11.67, 38.98], [1.13, 6.25, 37.14], [4.79, 10.59, 37.14], [3.41, 6.23, 37.14], [0.23, 8.41, 37.14], [1.13, 9.51, 35.3], [4.79, 7.33, 35.3], [3.41, 9.49, 35.3], [0.23, 11.67, 35.3], [1.13, 6.25, 33.46], [4.79, 10.59, 33.46], [3.41, 6.23, 33.46], [0.23, 8.41, 33.46], [1.13, 9.51, 31.62], [4.79, 7.33, 31.62], [3.41, 9.49, 31.62], [0.23, 11.67, 31.62], [1.16, 6.18, 29.66], [4.85, 10.43, 29.82], [3.44, 6.31, 29.64], [0.22, 8.37, 29.84], [1.31, 9.67, 28.4], [4.59, 7.24, 26.79], [3.39, 9.42, 27.73], [0.18, 11.7, 28.13], [1.08, 6.26, 25.77], [4.64, 11.1, 26.34], [3.17, 5.33, 26.11], [0.12, 9.18, 26.23]], "largest_force_eV_per_A": 0.159}, "notes_on_the_results": {"warnings": ["In the slab of CuScS₂, the elements' potentials have shifted from the bulk's by amounts that differ by 0.33 eV, and their mean places its edges.", "The joined cell has rearranged, moving an atom of Cu in CuScS₂ by 1.7 Å, and another search could end elsewhere.", "Alone, the slab of CuScS₂ has rearranged, moving an atom of Cu by 2.5 Å. Its bare levels are that slab's, and the work is measured against it."]}, "run_times": ["structure search with the learned potential PET-MAD and D3 (240 atoms): 680 s on 16 vCPUs (AMD EPYC).", "r²SCAN+rVV10 potentials and edges of a bulk crystal in our DFT code, 2 runs (2 to 4 atoms): 6 s each on 16 vCPUs (AMD EPYC, Intel Xeon).", "HSE06 band edges of a bulk crystal in our DFT code, 2 runs (2 to 4 atoms): 8 to 11 s each on 16 vCPUs (Intel Xeon).", "r²SCAN+rVV10 relaxation of a slab in our DFT code, 3 runs (96 to 240 atoms): 100 to 3,499 s each on 16 vCPUs (AMD EPYC, Intel Xeon).", "r²SCAN+rVV10 single point of a slab in our DFT code, 3 runs (96 to 240 atoms): 48 to 660 s each on 16 vCPUs (AMD EPYC, Intel Xeon)."]}